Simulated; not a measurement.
{"property": "segregation of a dopant, solute or vacancy to a planar fault", "host": "ZnSe", "host_structure": "zinc-blende", "fault": "coherent twin boundary on (1 1 1)", "guest": "Ag on a site of Zn, at a charge of −1", "series": ["Guests on sites of Zn at the coherent twin boundary on (1 1 1) in zinc-blende ZnSe"], "definition": "A segregation energy is that of the cell with the guest at a site, less that with it at the reference, 7.8 Å from the fault's middle. A negative one means that the fault binds the guest. The twin is a rotated one, which keeps the crystal's polarity. The cell has a uniform background of opposite charge, and no free carriers. The record is for this charge alone, which needn't be the stable one. The fault is polar: in r²SCAN an electron's potential energy steps by +0.006 eV across it, as the height rises towards the cation face. So a negative guest lies 0.006 eV higher anywhere above the fault, until free carriers screen the step. Its energies are shifted to count from the crystal on the other side, with the repeated cell's own field taken out. Every method takes r²SCAN's step, so they agree more than they otherwise would.", "method": "r²SCAN, with plane waves and PAW, in a fixed periodic cell of 240 sites, in which the faults lie 16 Å apart and the guest 13.9 Å from its images. The learned potential PET-MAD, which knows no charge, relaxed 20 starts, with the guest or its neighbours pushed off each site. r²SCAN relaxed every atom, from each ideal site, shaken and without symmetry. The plane waves faded out smoothly about a cutoff of 450 eV, with Gaussian smearing of 0.01 eV, and energies are taken to zero width. The k-mesh was 2×2×1, shifted off Γ. The DFT code's search for lower electronic states ran on each final structure, and included magnetic ones. HSE06 and PBEsol repeated the main sites as single points on r²SCAN's structures, at 330 and 330 eV. The structures were scaled by 0.994 for PBEsol, which brings the pure host to that functional's own volume. There is no spin–orbit coupling, and no vibration or temperature. Neighbours are listed out to 2.99 Å, or to 1.22 times the nearest one's distance if that is more.", "known_errors": "No segregation energy has been checked against a measurement. Wider or longer cells moved ten guests' energies by 0.003 eV (3%) on average, and at most by 0.019. A search with about three times the starts, and harder shakes, changed one of 32 cases drawn at random by over 0.01 eV: an interstitial H, by 0.08. None of those guests had a lone pair.", "segregation_energy_on_the_site_nearest_the_fault's_middle_eV": {"r2SCAN": -0.009, "HSE06": -0.008, "PBEsol": -0.007}, "agreement": "Every method is within 0.01 of zero.", "sites": [{"height_ang": -1.23, "segregation_energy_eV": {"r2SCAN": -0.009, "HSE06": -0.008, "PBEsol": -0.007}, "r2SCAN": {"without_the_guest": {"stacking": "hexagonal", "neighbours_ang": "4 Se at 2.456", "bader_charge_e": 0.84}, "neighbours_ang": "4 Se at 2.594", "move_off_the_site_ang": 0.02, "bader_charge_e": 0.3, "gap_on_a_mesh_that_misses_the_band_edges_eV": 2.0}}, {"height_ang": 2.05, "segregation_energy_eV": {"r2SCAN": 0.008, "HSE06": 0.009, "PBEsol": 0.011}, "r2SCAN": {"without_the_guest": {"stacking": "cubic", "neighbours_ang": "4 Se at 2.454", "bader_charge_e": 0.84}, "neighbours_ang": "1 Se at 2.583, 3 Se at 2.598", "move_off_the_site_ang": 0.03, "bader_charge_e": 0.3, "gap_on_a_mesh_that_misses_the_band_edges_eV": 2.0}}, {"height_ang": -4.51, "segregation_energy_eV": {"r2SCAN": 0.001}, "r2SCAN": {"without_the_guest": {"stacking": "cubic", "neighbours_ang": "4 Se at 2.454", "bader_charge_e": 0.84}, "neighbours_ang": "4 Se at 2.590", "move_off_the_site_ang": 0.01, "bader_charge_e": 0.3, "gap_on_a_mesh_that_misses_the_band_edges_eV": 2.0}}, {"height_ang": 5.32, "segregation_energy_eV": {"r2SCAN": 0.006}, "r2SCAN": {"without_the_guest": {"stacking": "cubic", "neighbours_ang": "4 Se at 2.454", "bader_charge_e": 0.84}, "neighbours_ang": "4 Se at 2.591", "move_off_the_site_ang": 0.02, "bader_charge_e": 0.3, "gap_on_a_mesh_that_misses_the_band_edges_eV": 2.0}}, {"height_ang": -7.78, "role": "the reference", "stands_at_eV": 0.0, "r2SCAN": {"without_the_guest": {"stacking": "cubic", "neighbours_ang": "4 Se at 2.454", "bader_charge_e": 0.84}, "neighbours_ang": "4 Se at 2.591", "move_off_the_site_ang": 0.01, "bader_charge_e": 0.3, "gap_on_a_mesh_that_misses_the_band_edges_eV": 2.0}}], "clean_fault_r2SCAN": {"energy_mJ_per_m2": 9.2, "expansion_along_the_normal_ang": 0.012, "volume_for_each_site_ang3": 22.76}, "perfect_crystal_r2SCAN": {"space_group": "F-43m (216)", "unstrained_cell_to_which_the_indices_refer": {"a_ang": 5.667, "b_ang": 5.667, "c_ang": 5.667, "alpha": 90.0, "beta": 90.0, "gamma": 90.0}, "bulk_modulus_at_fixed_shape_and_sites_GPa": 65, "unstrained_gap_eV": 1.88}, "structures_r2SCAN": {"about": "The atoms are those nearest the guest, in Å from it, with z along the fault's normal.", "cell_ang": [[12.021, -6.94, 0.0], [0.0, 13.88, 0.0], [0.0, 0.0, 32.739]], "at_a_height_of_-1.23_ang": ["Ag 0.000 0.000 0.000", "Se 0.001 0.000 2.593", "Se 0.001 -2.436 -0.894", "Se -2.109 1.218 -0.894", "Se 2.110 1.218 -0.893", "Zn 0.001 -2.301 3.283", "Zn -1.992 1.151 3.283", "Zn 1.994 1.151 3.283", "Zn -4.015 0.030 -0.043", "Zn -1.981 -3.493 -0.043", "Zn -2.033 3.463 -0.043", "Zn 2.035 3.463 -0.043", "Zn 4.017 0.030 -0.043", "Zn 1.983 -3.493 -0.043", "Zn -2.030 1.173 -3.292", "Zn 2.032 1.173 -3.292", "Zn 0.001 -2.345 -3.292"], "at_the_reference": ["Ag 0.000 0.000 0.000", "Se 0.001 0.000 2.590", "Se 2.111 1.219 -0.879", "Se 0.001 -2.437 -0.879", "Se -2.110 1.219 -0.879", "Zn -1.991 -1.150 3.280", "Zn 1.994 -1.150 3.280", "Zn 0.001 2.301 3.280", "Zn -1.984 -3.491 -0.034", "Zn -4.015 0.027 -0.034", "Zn -2.030 3.465 -0.034", "Zn 2.033 3.465 -0.034", "Zn 1.986 -3.491 -0.034", "Zn 4.017 0.027 -0.034", "Zn -2.031 1.173 -3.278", "Zn 2.033 1.173 -3.277", "Zn 0.001 -2.346 -3.278"]}, "run_times": ["r²SCAN relaxation of the perfect crystal, in the DFT code (2 atoms): 9 s on 8 vCPUs (AMD EPYC).", "r²SCAN relaxation of a fault, with single points of it and of the perfect crystal, in the DFT code, 2 runs (20 to 44 atoms): 309 to 900 s each on 16 vCPUs (Intel Xeon).", "a search of a guest's sites and forms on the learned potential PET-MAD (240 atoms): 82 s on 16 vCPUs (Intel Xeon).", "r²SCAN runs of the wide cell without a guest, in the DFT code, 2 runs (240 atoms): 42 to 770 s each on 16 vCPUs (AMD EPYC, Intel Xeon).", "r²SCAN relaxation and single point of a guest at one site, in the DFT code, 5 runs (240 atoms): 1,360 to 2,997 s each on 16 vCPUs (AMD EPYC, Intel Xeon).", "HSE06 single points on r²SCAN's structures, in the DFT code (240 atoms): 8,168 s on 32 vCPUs (Intel Xeon).", "PBEsol search for the perfect crystal's volume, in the DFT code (2 atoms): 4 s on 8 vCPUs (AMD EPYC).", "PBEsol single points on r²SCAN's structures, in the DFT code, 3 runs (240 atoms): 491 to 711 s each on 16 vCPUs (AMD EPYC 9755, Intel Xeon Platinum 8488C)."]}